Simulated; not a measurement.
{"title": "Diffusion of Os through Ni₂Si, as an interstitial", "series": ["Guests in Ni₂Si, between the sites", "Os in silicides, between the sites"], "method": "Plane-wave PAW DFT in our DFT code, in a neutral periodic cell of the ideal crystal, of fixed size, at 0 K, with no zero-point energy or spin–orbit coupling. The learned potential PET-OMat-S 1.0 proposed starting structures, and gives none of the values. r²SCAN relaxed them with quicker settings: a 2×2×2 k-mesh, a smearing of 0.2 eV, coarser grids, larger cores for a host's late metals, and plane waves that fade out around 390 eV. r²SCAN's energies are single points at those structures, on a 7×7×6 mesh (interpolated from a coarser one) with that cutoff at 570 eV and a search for lower electronic and magnetic states, and are extrapolated from a smearing of 0.1 eV to none. PBEsol, RPBE and optB86b-vdW gave single points on the coarse mesh, with spin only where r²SCAN has moments and with those structures stretched to each one's own lattice, and take r²SCAN's correction for the mesh.", "search": "The potential found 25 forms and tried 137 paths between them. r²SCAN then made 38 relaxations, screened the saddles that could matter by single points, and made 20 climbing-image elastic bands, from bent starts. No saddle's vibrations were calculated. The search lets the guest push out a host atom that stays near, but adds no other defect to the ideal crystal. This is diffusion through the perfect lattice, while in a real film grain boundaries are often much faster.", "definitions": "The migration barrier is the highest saddle of the lowest path found on which the guest can travel without end, over the defect's lowest form. The highest saddle over the guest's own element is the solution energy plus the barrier. The guest comes from hexagonal close-packed Os. A relaxation volume is by how much the defect would swell the crystal at a fixed shape (which the bulk modulus also assumes), and directions are on the conventional cell's three axes.", "known_errors": "Interstitials' barriers in compounds haven't been checked against measurements. In tests, a final mesh 1.6 times as dense moved 9 barriers by 0.01 eV on average (0.4% of their size, and 0.03 eV at most), and 21 vacancies' formation energies by 0.03 eV on average (1.4% of their size, and 0.13 eV at most). Cells of twice the size moved 14 barriers by 0.09 eV on average (3.0% of their size, and 0.39 eV at most), and 12 vacancies' formation energies by 0.07 eV on average (2.3% of their size, and 0.29 eV at most). VASP in our DFT code's place moved 7 barriers by 0.01 eV on average (0.3% of their size, and 0.02 eV at most), and 4 vacancies' formation energies by 0.01 eV on average (0.3% of their size, and 0.02 eV at most). The search can miss a lower path or form. Of 53 routes that a test searched again, twice as hard and with other potentials, 4 ended with a saddle or a resting form over 0.1 eV lower, and 2 with one that much higher, by up to 23% of the barrier. ", "host": {"name": "Ni₂Si", "structure": "Co₂Si type", "space_group": "Pnma (62)", "r²SCAN lattice constants, Å": [4.93, 3.698, 7.01], "r²SCAN bulk modulus, GPa": 219, "supercell": "96 sites, at least 10.19 Å from their images", "formation energy, eV per atom": {"r²SCAN": -0.53, "PBEsol": -0.62, "RPBE": -0.51, "optB86b-vdW": -0.54}, "r²SCAN mean Bader charges, e": {"Ni": -0.28, "Si": 0.56}, "r²SCAN chemical potentials, in eV from the pure elements'": {"Ni-rich": {"Ni": 0.0, "Si": -1.58}, "Si-rich": {"Ni": -0.79, "Si": 0.0}}}, "values": {"migration barrier, eV": {"r²SCAN": 2.04, "PBEsol": 2.05, "RPBE": 1.74, "optB86b-vdW": 1.88}, "solution energy, eV": {"r²SCAN": 3.75, "PBEsol": 3.87, "RPBE": 3.38, "optB86b-vdW": 3.58}, "highest saddle over the guest's own element, eV": {"r²SCAN": 5.79, "PBEsol": 5.92, "RPBE": 5.12, "optB86b-vdW": 5.46}, "directions": "That barrier is for travel along [0 1 0] or any equivalent.", "agreement": "r²SCAN, PBEsol, RPBE and optB86b-vdW put the migration barrier from 1.74 to 2.05 eV, a spread of 15% of r²SCAN's value."}, "rates": {"about": "Each is log₁₀ of a rate in s⁻¹, as ν exp(−E/kT) with that functional's energy. ν is 2.2 THz, the frequency in a sine-shaped well of the limiting hop's r²SCAN height, length and mass. That leaves out the entropy and the number of equivalent hops, which can add two or more decades, and an error of 0.1 eV is 0.75 decades at 400 °C.", "one interstitial's passages over the highest saddle": {"100 °C": {"r²SCAN": -15.2, "PBEsol": -15.4, "RPBE": -11.2, "optB86b-vdW": -13.0}, "400 °C": {"r²SCAN": -2.9, "PBEsol": -3.0, "RPBE": -0.7, "optB86b-vdW": -1.7}, "800 °C": {"r²SCAN": 2.7, "PBEsol": 2.7, "RPBE": 4.2, "optB86b-vdW": 3.5}}}, "the lowest form, in r²SCAN": {"form": "The guest is on a site of Ni, 0.17 Å from its centre. Empty or shared site: Ni (3.3 Å from the guest). An atom of Ni (2.7 Å from the guest) lies off the sites, 2.06 Å from an atom of Si. An atom of Ni (3.9 Å from the guest) lies off the sites, 2.05 Å from an atom of Si.", "guest's nearest atoms' distances, Å": {"Si": [2.39, 2.41, 2.51, 2.56, 2.57], "Ni": [2.64, 2.66, 2.66, 2.66, 2.67, 2.74, 2.74, 2.76, 2.77]}, "guest's Bader charge, e": -0.84, "guest's Bader volume, Å³": 16.8, "guest's moment, μB": 0.0, "relaxation volume, Å³": 22.0, "atoms around the guest (x y z from it, Å)": "Si 1.40 1.89 0.43; Si 1.41 -1.86 0.60; Si -1.29 0.17 2.14; Si -1.21 -1.85 -1.29; Si -1.23 1.81 -1.35; Ni -2.53 -0.01 -0.73; Ni -0.67 -0.04 -2.57; Ni 2.51 -0.01 -0.88; Ni -1.63 -1.87 0.96; Ni -1.59 1.96 0.88; Ni 0.48 -0.79 2.58; Ni 1.04 -1.84 -1.75; Ni 2.25 0.15 1.60; Ni 1.03 1.80 -1.83; Ni 0.43 1.79 2.64; Si 1.55 -0.02 -3.07"}, "the highest saddle, in r²SCAN": {"on a hop in which": "an atom of Ni moves 2.73 Å, the guest moves 2.4 Å, an atom of Ni moves 1.94 Å, an atom of Ni moves 1.4 Å and an atom of Ni moves 1.18 Å", "guest's nearest atoms' distances, Å": {"Si": [2.21, 2.35, 2.47], "Ni": [2.26, 2.35, 2.35, 2.76, 2.77, 2.78, 2.82]}, "guest's Bader charge, e": -1.23, "guest's Bader volume, Å³": 17.4, "guest's moment, μB": 0.0, "relaxation volume, Å³": 26.2, "atoms around the guest (x y z from it, Å)": "Si 2.01 0.90 0.06; Ni -1.98 0.94 0.54; Ni 1.08 -1.50 1.45; Ni 0.10 -1.59 -1.73; Si -1.13 0.58 -1.98; Si -1.47 -1.12 1.63; Ni 0.10 2.45 -1.27; Ni 1.50 0.58 -2.26; Ni -2.41 -1.18 -0.71; Ni 0.69 2.47 1.18; Ni 2.54 -1.24 -0.64; Ni -0.37 0.70 2.80; Ni -0.90 -2.94 0.37; Ni 2.16 0.64 2.34; Si 1.34 -3.11 -0.11"}, "path": {"about": "Energies here are r²SCAN's with the quicker settings, over form A, which is the lowest with the final ones. These hops can be repeated without end, and each round advances the guest by 3.7 Å along [0 1 0] on average.", "forms": {"A": {"energy, eV": 0.0, "form": "The guest is on a site of Ni, 0.17 Å from its centre. Empty or shared site: Ni (3.3 Å from the guest). An atom of Ni (2.7 Å from the guest) lies off the sites, 2.06 Å from an atom of Si. An atom of Ni (3.9 Å from the guest) lies off the sites, 2.05 Å from an atom of Si."}, "B": {"energy, eV": 0.13, "form": "The guest is on a site of Ni, 0.06 Å from its centre. Empty or shared sites: Ni (2.5 Å from the guest), Ni (2.6 Å from the guest). An atom of Ni (2.6 Å from the guest) lies off the sites, 2.12 Å from an atom of Si. An atom of Ni (2.7 Å from the guest) lies off the sites, 2.17 Å from an atom of Si. An atom of Ni (2.8 Å from the guest) lies off the sites, 2.1 Å from an atom of Si."}, "C": {"energy, eV": 0.86, "form": "The guest is on a site of Ni, 0.52 Å from its centre. Empty or shared sites: Ni (3.1 Å from the guest), Ni (5.4 Å from the guest). An atom of Ni (2.4 Å from the guest) lies off the sites, 2.07 Å from an atom of Si. An atom of Ni (3.9 Å from the guest) lies off the sites, 2.15 Å from an atom of Ni. An atom of Ni (6.1 Å from the guest) lies off the sites, 2.15 Å from an atom of Si."}}, "hops": [{"from": "A", "to": "B", "in which": "an atom of Ni moves 1.15 Å and an atom of Ni moves 1.1 Å", "top, eV": 0.31}, {"from": "B", "to": "C", "in which": "an atom of Ni moves 2.73 Å, the guest moves 2.4 Å, an atom of Ni moves 1.94 Å, an atom of Ni moves 1.4 Å and an atom of Ni moves 1.18 Å", "top, eV": 2.02}, {"from": "C", "to": "B", "in which": "an atom of Ni moves 2.73 Å, the guest moves 2.4 Å, an atom of Ni moves 1.94 Å, an atom of Ni moves 1.4 Å and an atom of Ni moves 1.18 Å", "top, eV": 2.02}, {"from": "B", "to": "A", "in which": "an atom of Ni moves 1.15 Å and an atom of Ni moves 1.1 Å", "top, eV": 0.31}]}, "run_times": ["r²SCAN relaxation of the perfect supercell, in our DFT code (96 atoms): 31 s on 16 vCPUs (AMD EPYC).", "r²SCAN single points at the full cutoff, on the fine mesh with a search for lower electronic states, and on the coarse mesh, in our DFT code, 6 runs (96 to 97 atoms): 31 to 41 s each on one H100.", "single points in PBEsol, RPBE, optB86b-vdW, in our DFT code, 2 runs (96 to 97 atoms): 9 to 24 s each on one H100.", "relaxations of a reference crystal or molecule in each functional, in our DFT code, 8 runs (1 to 12 atoms): 11 to 124 s each on 8 vCPUs (AMD EPYC, AMD EPYC 9755, Intel Xeon 6975P-C).", "a search for forms and paths with the learned potential PET-OMat-S 1.0, which only proposes structures (97 atoms): 4,359 s on 8 vCPUs (AMD EPYC).", "a stretch of the search for the lowest path, which is many r²SCAN relaxations and elastic bands, in our DFT code (97 atoms): 466 s on one H100."]}